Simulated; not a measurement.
{"property": "how strain changes a point defect's energies", "host": "zinc-blende CdTe", "formula": "CdTe", "defect": "a vacancy of Cd paired with a vacancy of Te", "symbol": "v_Cd–v_Te", "method": "Plane-wave PAW DFT, in a supercell of 256 sites with one k-point away from Γ, Gaussian smearing of 0.01 eV and no symmetry, at 0 K and without vibrations, dispersion or spin–orbit coupling. Each charge starts from its own lowest site, structure and spin, which a search of many sites, rebonded shapes and random moves had found in r²SCAN and HSE06, without strain and with an older build. Other low shapes or spins were tried again here, and any that came lower was taken. HSE06 relaxed the atoms to 0.005 eV/Å without strain, and to 0.01 at each strain of the series. DD-r²SCAN and r²SCAN each moved the atoms again, without strain. Each method has its own lattice and elastic constants, and its cutoff's middle is 390 eV in HSE06, 450 eV in DD-r²SCAN and 450 eV in r²SCAN. DD-r²SCAN is a dielectric-dependent global hybrid on r²SCAN, whose 13.3% of exact exchange is the inverse of r²SCAN's optical permittivity. Each relaxed cell was searched for lower electronic states. A strained one starts from the unstrained structure and magnetic order, so another form may come lower under strain. Dipoles come from the stress less the perfect supercell's, averaged over the defect's own symmetry. Charged formation energies have Kumagai and Oba's correction, with r²SCAN's static permittivity and its slope in the strain. Their dipoles take the band edge's own slope, in place of the program's estimated offset.", "known_error": "Against measurements, and as a share of their mean size, HSE06 missed the volumes of 12 dopants in Si, Ge, GaAs and diamond by 20% on average, the pressure shifts of 16 levels in Si, Ge, GaAs and InP by 19%, and the traceless dipoles of 6 defects in Si and diamond by 26%, with every clear sign right. Most of those levels' shifts are largely the band's own. No other host was checked, and so no oxide or nitride.", "definitions": "Strain and stress are positive in tension. The conventional cell's a lies along x and its b in the plane of x and y, and tensors are listed as xx, yy, zz, yz, xz and xy. The elastic dipole is minus the formation energy's slope in the strain, with the atoms' chemical potentials fixed. The relaxation volume is that energy's slope in the pressure, where 1 Å³ is 6.24 meV/GPa. It's the crystal's change of volume at a fixed number of sites. An atom's listed neighbours are only its nearest, and may leave out bonds that are over about a tenth longer. So these volumes and the series leave out the new site that a vacancy's atom may take elsewhere, which its formation volume and enthalpy would include. A charged defect's values depend on where its electrons go, and have the Fermi level tied to the valence band's top unless they name the conduction band. Where a strain splits either edge, dipoles and slopes take its mean, while the series takes the highest valence state and the lowest conduction one. Under biaxial strain the crystal is a film on the named plane with a free face, and under uniaxial stress a bar along the named direction with free sides, both by linear elasticity. Slopes are for the printed orientation under each equivalent plane or direction. The series takes at each sign the one that lowers the energy most, as if the defect could turn. Each charge is oriented and turned by itself, so the difference of two charges' printed slopes needn't be a level's.", "notes": [], "host_crystal": {"space_group": "F-43m", "a_b_c_Å": {"HSE06": [6.564, 6.564, 6.564], "DD-r²SCAN": [6.542, 6.542, 6.542], "r²SCAN": [6.557, 6.557, 6.557]}, "volume_per_atom_Å3": {"HSE06": 35.35, "DD-r²SCAN": 34.99, "r²SCAN": 35.25}, "bulk_modulus_GPa": {"HSE06": 40, "DD-r²SCAN": 42, "r²SCAN": 40}, "elastic_constants_in_HSE06_GPa": {"C11": 52, "C12": 33, "C44": 20}, "band_gap_eV": {"HSE06": 1.5, "DD-r²SCAN": 1.83, "r²SCAN": 1.17}, "gap_under_pressure_meV_per_GPa": {"HSE06": 86.0, "DD-r²SCAN": 83.7, "r²SCAN": 79.7}, "dipole_to_add_per_unit_charge_for_the_conduction_band_in_HSE06_eV": [3.4, 3.4, 3.4, 0.0, 0.0, 0.0]}, "states": [{"charge": 2, "net_spin_μB": 0, "structure_in_HSE06": {"point_group_within_0.04_Å": "m", "in_words": "A site of Cd, which in the perfect crystal has 4 neighbours at a mean 2.84 Å, is empty, with 2 Te at 2.20 to 2.21 Å and 1 Te at 2.57 Å from its middle. A site of Te, which in the perfect crystal has 4 neighbours at a mean 2.84 Å, is empty, with 3 Cd at 3.54 to 3.56 Å from its middle. The host's other largest moves are Te by 0.93 Å, Te by 0.93 Å, Cd by 0.72 Å and Cd by 0.72 Å.", "nearest_atoms_Å": ["Te -0.18 1.79 2.53", "Te 1.79 -0.18 2.53", "Te 2.29 2.29 -0.69", "Cd -2.85 -2.85 1.24", "Cd -2.81 1.24 -2.94", "Cd 1.24 -2.81 -2.94"]}, "elastic_dipole_eV": {"HSE06": [6.0, 6.0, 9.4, -0.7, -0.7, 1.1], "DD-r²SCAN": [5.5, 5.5, 9.1, -0.8, -0.8, 1.5], "r²SCAN": [5.0, 5.0, 8.5, -0.8, -0.8, 1.6]}, "relaxation_volume_Å3": {"HSE06": 28.9, "DD-r²SCAN": 25.6, "r²SCAN": 24.7}, "relaxation_volume_with_the_Fermi_level_at_the_conduction_band_Å3": {"HSE06": 56.5, "DD-r²SCAN": 52.5, "r²SCAN": 50.2}, "slopes_of_the_formation_energy": {"meV_per_%_of_biaxial_strain": {"(0 0 1)": {"HSE06": 3, "DD-r²SCAN": 12, "r²SCAN": 14}, "(0 1 0), (1 0 0)": {"HSE06": -77, "DD-r²SCAN": -72, "r²SCAN": -68}}, "meV_per_%_of_strain_under_uniaxial_stress": {"[1 1 0]": {"HSE06": -10, "DD-r²SCAN": -10, "r²SCAN": -9}, "[1 -1 0]": {"HSE06": 13, "DD-r²SCAN": 21, "r²SCAN": 23}, "[1 0 -1], [0 1 -1]": {"HSE06": -45, "DD-r²SCAN": -44, "r²SCAN": -42}, "[0 1 1], [1 0 1]": {"HSE06": -31, "DD-r²SCAN": -28, "r²SCAN": -26}}}}, {"charge": 0, "net_spin_μB": 0, "structure_in_HSE06": {"point_group_within_0.04_Å": "3m", "in_words": "A site of Cd, which in the perfect crystal has 4 neighbours at a mean 2.84 Å, is empty, with 3 Te at 2.55 Å from its middle. A site of Te, which in the perfect crystal has 4 neighbours at a mean 2.84 Å, is empty, with 3 Cd at 3.54 Å from its middle. The host's other largest moves are Cd by 0.70 Å, Cd by 0.70 Å and Cd by 0.70 Å.", "nearest_atoms_Å": ["Te -0.66 2.29 2.29", "Te 2.29 2.29 -0.66", "Te 2.29 -0.66 2.29", "Cd -2.84 1.27 -2.84", "Cd -2.84 -2.84 1.27", "Cd 1.27 -2.84 -2.84"]}, "elastic_dipole_eV": {"HSE06": [-0.5, -0.5, -0.5, -0.4, -0.4, -0.4], "DD-r²SCAN": [-0.9, -0.9, -0.9, -0.5, -0.5, -0.5], "r²SCAN": [-1.1, -1.1, -1.1, -0.4, -0.4, -0.4]}, "relaxation_volume_Å3": {"HSE06": -2.1, "DD-r²SCAN": -3.3, "r²SCAN": -4.4}, "slopes_of_the_formation_energy": {"meV_per_%_of_biaxial_strain": {"(0 0 1), (0 1 0), (1 0 0)": {"HSE06": 4, "DD-r²SCAN": 6, "r²SCAN": 7}}, "meV_per_%_of_strain_under_uniaxial_stress": {"[1 1 0], [0 1 1], [1 0 1]": {"HSE06": 6, "DD-r²SCAN": 7, "r²SCAN": 8}, "[1 -1 0], [1 0 -1], [0 1 -1]": {"HSE06": -3, "DD-r²SCAN": -2, "r²SCAN": -1}}}}], "levels": [{"transition": "(+2/0)", "notes": ["In r²SCAN it lies outside the gap."], "above_the_valence_band_eV": {"HSE06": 0.11, "DD-r²SCAN": 0.12, "r²SCAN": -0.2}, "growth_of_its_distance_from_the_valence_band_meV_per_GPa": {"HSE06": -97, "DD-r²SCAN": -90, "r²SCAN": -91}, "growth_of_its_distance_from_the_conduction_band_meV_per_GPa": {"HSE06": 183, "DD-r²SCAN": 174, "r²SCAN": 170}}], "agreement_of_the_methods": "Each of the defect's volumes and slopes has 3 methods. Of the 12 that aren't close to zero, they agree on every sign, and their range is a median 14% of the largest size. They agree on the order of the charges' volumes.", "series_in_HSE06": {"hydrostatic_pressure": {"volume_change_%": [-1.5, 0.0, 1.5], "pressure_GPa": [0.61, 0.0, -0.57], "band_gap_eV": [1.552, 1.501, 1.45], "charge_+2": {"change_in_formation_energy_meV": [97, 0, -120], "the_same_at_the_conduction_band_meV": [200, 0, -221], "mean_distance_from_an_empty_site_of_Cd_to_its_neighbours_Å": [2.277, 2.327, 2.38], "mean_distance_from_an_empty_site_of_Te_to_its_neighbours_Å": [3.508, 3.553, 3.596]}, "charge_0": {"change_in_formation_energy_meV": [-19, 0, -3], "mean_distance_from_an_empty_site_of_Cd_to_its_neighbours_Å": [2.493, 2.553, 2.612], "mean_distance_from_an_empty_site_of_Te_to_its_neighbours_Å": [3.499, 3.54, 3.58]}, "(+2/0)_above_the_valence_band_eV": [0.056, 0.114, 0.173]}, "biaxial_strain_on_(0 0 1)_unless_another_is_named": {"strain_%": [-2.0, -1.0, 0.0, 1.0, 2.0], "stress_GPa": [-0.88, -0.43, 0.0, 0.41, 0.79], "volume_change_per_unit_strain": 0.7, "band_gap_eV": [1.487, 1.497, 1.501, 1.427, 1.356], "rise_of_the_valence_top_beyond_its_mean_slope_meV": [56, 27, 0, 48, 92], "what_spin–orbit_coupling_would_add_to_that_rise_meV": [2, 1, 0, -23, -43], "charge_+2": {"plane": ["(0 0 1)", "(0 0 1)", null, "(0 1 0)", "(0 1 0)"], "change_in_formation_energy_meV": [60, 40, 0, 10, -5], "the_same_at_the_conduction_band_meV": [33, 33, 0, -137, -294], "mean_distance_from_an_empty_site_of_Cd_to_its_neighbours_Å": [2.325, 2.325, 2.327, 2.364, 2.399], "mean_distance_from_an_empty_site_of_Te_to_its_neighbours_Å": [3.519, 3.533, 3.553, 3.577, 3.598]}, "charge_0": {"change_in_formation_energy_meV": [-42, -12, 0, -4, -24], "mean_distance_from_an_empty_site_of_Cd_to_its_neighbours_Å": [2.5, 2.526, 2.553, 2.582, 2.613], "mean_distance_from_an_empty_site_of_Te_to_its_neighbours_Å": [3.503, 3.521, 3.54, 3.559, 3.579]}, "(+2/0)_above_the_valence_band_eV": [0.063, 0.088, 0.114, 0.107, 0.105]}, "uniaxial_stress_along_[1 1 0]_unless_another_is_named": {"strain_%": [-1.0, 0.0, 1.0], "stress_GPa": [-0.42, 0.0, 0.41], "volume_change_per_unit_strain": 0.35, "band_gap_eV": [1.472, 1.501, 1.464], "rise_of_the_valence_top_beyond_its_mean_slope_meV": [40, 0, 24], "what_spin–orbit_coupling_would_add_to_that_rise_meV": [-18, 0, -5], "charge_+2": {"direction": ["[1 -1 0]", null, "[1 0 -1]"], "change_in_formation_energy_meV": [59, 0, -4], "the_same_at_the_conduction_band_meV": [2, 0, -77], "mean_distance_from_an_empty_site_of_Cd_to_its_neighbours_Å": [2.339, 2.327, 2.347], "mean_distance_from_an_empty_site_of_Te_to_its_neighbours_Å": [3.541, 3.553, 3.569]}, "charge_0": {"direction": ["[1 1 0]", null, "[1 -1 0]"], "change_in_formation_energy_meV": [-10, 0, -7], "mean_distance_from_an_empty_site_of_Cd_to_its_neighbours_Å": [2.541, 2.553, 2.571], "mean_distance_from_an_empty_site_of_Te_to_its_neighbours_Å": [3.535, 3.54, 3.554]}, "(+2/0)_above_the_valence_band_eV": [0.08, 0.114, 0.113]}}, "run_times": ["r²SCAN relaxation and search for lower states of the perfect supercell, in the DFT code (256 atoms): 874 s on 32 vCPUs (Intel Xeon).", "r²SCAN relaxation, in the DFT code, 4 runs (254 atoms): 298 to 438 s each on 32 vCPUs (AMD EPYC 9755, Intel Xeon 6975P-C).", "HSE06 relaxation and search for lower states of the perfect supercell, in the DFT code (256 atoms): 171 s on one H100.", "HSE06 relaxation and search for lower states, in the DFT code, 2 runs (254 atoms): 180 to 181 s each on one H100.", "HSE06 relaxations and searches for lower states under strain of the perfect supercell, in the DFT code, 6 runs (256 atoms): 313 to 651 s each on one H100.", "HSE06 relaxations and searches for lower states under strain, in the DFT code, 2 runs (254 atoms): 1,292 to 1,315 s each on one H100.", "DD-r²SCAN relaxation and search for lower states of the perfect supercell, in the DFT code (256 atoms): 246 s on one H100.", "DD-r²SCAN relaxation and search for lower states, in the DFT code, 2 runs (254 atoms): 263 to 265 s each on one H100.", "r²SCAN relaxation and search for lower states, in the DFT code, 2 runs (254 atoms): 770 to 803 s each on 32 vCPUs (AMD EPYC 9755)."]}